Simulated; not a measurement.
{"property": "local vibrational modes of a defect", "host": "hexagonal La₂O₃", "formula": "La2O3", "defect": "Hf on a site of La paired with N on a site of O", "symbol": "Hf_La–N_O", "charge": "0", "space_group_of_the_host": "P-3m1", "series": ["Local modes of N on a site of O paired with another defect, in hexagonal La₂O₃", "Local modes of Hf_La–N_O in hexagonal La₂O₃, by charge", "Local modes of Hf_La–N_O(0) across hosts"], "method": "Every value is calculated by DFT, and not measured, in the plane-wave PAW program VASP 6.6.1, and is in the meta-GGA r²SCAN unless it's under another method's name. The cell has 70 sites, on the lattice of r²SCAN in our DFT code, with one mean-value k-point, a cutoff of 500 eV and the PAW files Hf_sv_GW, La_GW, N_GW_new and O_GW_new. Each run began with a rough one in PBEsol. The form and spin that it starts from were the lowest at this charge in HSE06, in a search of many sites, shapes and spins in our DFT code, on an earlier build, in which this charge is stable for some Fermi levels. That leaves out states whose carrier spreads into the host's bands. Such a search misses a lower form in about 4% of cases. r²SCAN relaxed that start, and moved the light atom (N#1) by ±0.02 Å along three axes. The other force constants began as the perfect supercell's in r²SCAN, with guessed springs for new bonds. Those that a local mode needs were then calculated, by further moves along it, until at least 95% of it lay along calculated moves. That analysis is by our own code. To compare methods, the screened hybrid HSE06 and the GGAs PBEsol and RPBE were each set to relax the defect in that cell, and to move it there along the highest of those modes, up to three (only the highest of a degenerate set), allowing for a small change in their shape. All keep that one lattice. Each method's own would change its values. There is no dispersion term, spin–orbit coupling, temperature or zero-point expansion of the lattice.", "lab_check": "For modes of heavier atoms, r²SCAN passed a check against 45 measured lines in semiconductors, with none in an oxide. It found no mode for one. Its harmonic values of the rest were 2.0% off on average and 9% at worst, and its changes between defects in one host were 8% off, with the right sign in 269 of the 270 that were over 3%. HSE06 was about 2% off, and PBEsol and RPBE 3 to 4% too low. Over both H and heavier atoms, 45 isotope shifts were 4.6% off. Most of the measured lines were read in abstracts, reviews and tables, and no mode in a gap of the host's bands was among them.", "known_error": "In 95 defects in oxides, nitrides and other crystals with wide gaps, a cell of about twice this size changed local modes by 0.5% on average and 2.6% at most, but for one that relaxed otherwise. A 2×2×2 k-mesh changed those of about 120 defects by 0.2% on average and 3% at most. Harder PAW files at 950 eV changed 115 defects' modes by 0.5% on average and 7% at most. Moving every atom changed three defects' by at most 0.2%. A mode near a band's edge can count as local in one cell and not in another, and one can be missed if it's weakly localised, above all in a gap, or if it lies mostly on a displaced neighbour. Under 1,000 cm⁻¹ HSE06's values, which come from its forces, are now and then rough. ", "definitions": "A local mode here lies outside the perfect crystal's phonon bands (over 1% above their top, or in a gap and 2.5% clear of them), and has at least 30% of its kinetic energy on the light atoms and their neighbours. The defect's other atoms may have modes of their own, which are given apart, and only where they were calculated and lie over 2% above the bands. The point group is that of the atoms within about 3 Å of the defect, to 0.05 Å. Modes that it makes degenerate are given as one, at their mean, since the cell's shape and its k-points can split them, and can lower the point group too. Wavenumbers are harmonic unless they're called anharmonic, and are for each element's commonest isotope. Whether a mode shows in infrared absorption or Raman scattering isn't calculated. A light atom's force constants and own wavenumbers are with every other atom held, along its three principal axes, and aren't lines of a spectrum. Its quartiles are those of the wavenumbers among which its kinetic energy along that axis is shared once all atoms move. Inside the host's bands these are rough, since they rest mostly on the perfect crystal's force constants, and are no sharp lines. A small v is a vacancy.", "structure_in_r²SCAN": {"shape": "One Hf lies 0.51 Å from a 7-fold site of La, with 1 N at 1.96 Å and 3 O at 2.02 Å. One N lies on a 4-fold site of O, with 1 Hf at 1.96 Å, 3 La at 2.38 Å and 3 O at 2.80 to 2.81 Å. Those two atoms are 1.96 Å apart.", "point_group": "C3v", "atoms_Å": {"N#1": "0.000 0.000 0.000", "Hf#2": "0.003 -0.008 1.961", "La#3": "1.971 1.129 -0.702", "La#4": "0.003 -2.271 -0.705", "La#5": "-1.972 1.136 -0.705", "O#6": "-1.746 1.004 1.948", "O#7": "-0.007 -2.028 1.937", "O#8": "1.756 0.998 1.950"}, "largest_force_left_eV/Å": 0.005}, "electrons_in_r²SCAN": {"net_spin_μB": 0, "least_gap_within_one_spin_at_the_k_point_eV": 4.09, "energies_of_other_net_spins_above_it_unrelaxed_eV": {"2 μB": 4.17}}, "top_of_the_host's_phonon_bands_in_r²SCAN": "552 cm⁻¹, from the force constants of a perfect cell of 120 sites. Those lack the long-range field of the longest longitudinal optical waves, which may lie higher, or in a gap. Without that field a gap among the optical bands can also close, and a mode in it then isn't listed.", "local_modes": [{"r²SCAN_wavenumber_cm⁻¹": 754, "degeneracy": 1, "lies": "37% above the host's phonon bands", "motion": "It mainly stretches Hf#2–N#1.", "shares_of_its_kinetic_energy": {"N#1": 0.69, "O#7": 0.09, "O#6": 0.09, "O#8": 0.09, "Hf#2": 0.02}, "moves_for_a_longest_of_1": {"N#1": "0.00 0.01 -1.00", "Hf#2": "0.00 0.00 0.05", "O#6": "-0.29 0.17 0.03", "O#7": "0.00 -0.34 0.03", "O#8": "0.29 0.17 0.03"}, "changes_of_bonds_with_those_moves": {"N#1–Hf#2": 1.05, "N#1–La#3": -0.31, "N#1–La#4": -0.3, "N#1–La#5": -0.31, "N#1–O#6": 0.95, "N#1–O#7": 0.96, "N#1–O#8": 0.95}, "direction_of_N#1's_move": "0° from the c axis", "isotopes_in_r²SCAN": [{"change": "¹⁵N in place of ¹⁴N at N#1", "wavenumber_cm⁻¹": 737, "shift_cm⁻¹": -17.1}], "by_method_cm⁻¹": {"r²SCAN": 754, "HSE06": 771, "PBEsol": 739, "RPBE": 731}, "methods'_range_as_%_of_their_mean": 5.3}, {"r²SCAN_wavenumber_cm⁻¹": 591, "degeneracy": 1, "lies": "7% above the host's phonon bands", "motion": "It mainly stretches Hf#2–N#1.", "shares_of_its_kinetic_energy": {"O#6": 0.24, "O#8": 0.18, "N#1": 0.17, "O#7": 0.17}, "moves_for_a_longest_of_1": {"N#1": "0.00 0.03 -0.91", "Hf#2": "-0.01 0.00 0.08", "O#6": "0.86 -0.48 -0.16", "O#7": "0.01 0.84 -0.13", "O#8": "-0.74 -0.43 -0.14"}, "changes_of_bonds_with_those_moves": {"N#1–Hf#2": 0.99, "N#1–La#3": -0.26, "N#1–La#4": -0.22, "N#1–La#5": -0.26, "N#1–O#6": -0.19}, "isotopes_in_r²SCAN": [{"change": "¹⁵N in place of ¹⁴N at N#1", "wavenumber_cm⁻¹": 588, "shift_cm⁻¹": -3.9}], "by_method_cm⁻¹": {"r²SCAN": 591, "HSE06": 599, "PBEsol": 578, "RPBE": 572}, "methods'_range_as_%_of_their_mean": 4.6}, {"r²SCAN_wavenumber_cm⁻¹": 568, "degeneracy": 2, "split_in_this_cell_into_cm⁻¹": [569, 566], "lies": "3% above the host's phonon bands, but so near them that the longest longitudinal optical waves, which the cell lacks, may reach it", "motion": "It's mostly a motion of other atoms, with under a tenth of its kinetic energy on N#1.", "shares_of_its_kinetic_energy": {"O#7": 0.21, "O#8": 0.21, "O#6": 0.18, "Hf#2": 0.04, "N#1": 0.03}, "isotopes_in_r²SCAN": [{"change": "¹⁵N in place of ¹⁴N at N#1", "wavenumber_cm⁻¹": 567, "shift_cm⁻¹": -0.4}], "by_method_cm⁻¹": {"r²SCAN": 569, "HSE06": 573, "PBEsol": 553, "RPBE": 553}, "methods'_range_as_%_of_their_mean": 3.5}], "light_atoms_in_r²SCAN": [{"atom": "N#1", "neighbours_Å": {"Hf#2": 1.961, "La#3": 2.377, "La#4": 2.378, "La#5": 2.382, "O#6": 2.802, "O#7": 2.804, "O#8": 2.808}, "principal_axes": [{"axis": "0.00 -0.01 1.00", "force_constant_eV/Å²": 24.4, "own_wavenumber_cm⁻¹": 688, "quartiles_cm⁻¹": [590, 750, 750]}, {"axis": "0.83 0.56 0.01", "force_constant_eV/Å²": 12.1, "own_wavenumber_cm⁻¹": 485, "quartiles_cm⁻¹": [380, 550, 550]}, {"axis": "-0.56 0.83 0.00", "force_constant_eV/Å²": 12.1, "own_wavenumber_cm⁻¹": 485, "quartiles_cm⁻¹": [380, 550, 550]}]}], "bonds_by_method_Å": {"N#1–Hf#2": {"r²SCAN": 1.961, "HSE06": 1.944, "PBEsol": 1.959, "RPBE": 1.976}}, "host_crystal": {"primitive_cell_Å": ["3.9352 0.0000 0.0000", "-1.9676 3.4080 0.0000", "0.0000 0.0000 6.1270"], "supercell_matrices": {"70 sites": [[2, -1, 0], [-1, -3, -1], [1, 3, -1]]}}, "run_times": ["r²SCAN relaxation, force constants and local modes, in VASP, in the small cell (70 atoms): 6,670 s on 16 vCPUs (Intel Xeon).", "HSE06 relaxation and displacements, in VASP, in the small cell (70 atoms): 6,393 s on 32 vCPUs (AMD EPYC).", "PBEsol relaxation and displacements, in VASP, in the small cell (70 atoms): 3,421 s on 16 vCPUs (Intel Xeon).", "RPBE relaxation and displacements, in VASP, in the small cell (70 atoms): 1,993 s on 16 vCPUs (Intel Xeon).", "r²SCAN single point at another spin, in VASP, in the small cell (70 atoms): 597 s on 16 vCPUs (AMD EPYC)."]}